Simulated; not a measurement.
{"material": "amorphous Ge₃₅Ga₁₀Si₈Te₄₇", "family": "chalcogenide glasses", "design": {"Ge": 35, "As": 0, "Sb": 0, "Si": 8, "Ga": 10, "chalcogens": {"Te": 100}}, "nominal_atomic_percent": {"Ge": 35, "Ga": 10, "Si": 8, "Te": 47.0}, "method": "One small cell of this glass, which a learned potential quenched from the melt. r²SCAN-D3 in the DFT code relaxed the atoms without spin, in a cell whose volume the potential had set, and HSE06 was run on the result. A gap lies between a cell's highest filled and lowest empty levels at Γ. The gap without tail states leaves about four orbitals per hundred atoms out of each band. The formation energy is from the elements' crystals, with no correction. The quench is many orders of magnitude faster than any real melt's, and the glass has no hydrogen or pores, so a deposited film may be denser or lighter. This composition may crystallise or unmix when it is really melted. In tests r²SCAN-D3 lowered the potential's resting cells by 20 to 75 meV/atom, so the potential's structures are approximate.", "check_against_measurements": "None of these values has been checked against measurements.", "atoms_in_the_cell": {"Ga": 8, "Ge": 28, "Si": 6, "Te": 37}, "shows_crystalline_order": false, "formation_energy_ev_per_atom": 0.019, "r2scan_gap_ev": 0.379, "r2scan_gap_without_tail_states_ev": 1.004, "hse06_gap_ev": 0.54, "hse06_gap_without_tail_states_ev": 1.304, "relaxation": {"converged": true, "steps": 21, "energy_change_ev": -1.44, "largest_force_left_ev_per_angstrom": 0.036}, "structure_from_the_learned_potential": {"cubic_cell_side_angstrom": 13.486, "positions_angstrom": {"Ga": [[9.184, 6.509, 7.171], [6.706, 8.454, 4.963], [5.096, 0.936, 8.68], [0.991, 13.469, 0.829], [1.547, 8.253, 9.771], [8.339, 13.19, 10.803], [3.043, 7.758, 6.516], [10.975, 1.47, 8.456]], "Ge": [[6.309, 13.404, 4.663], [13.464, 6.48, 9.013], [9.808, 11.001, 6.746], [11.76, 9.478, 7.097], [3.129, 4.386, 8.921], [10.332, 10.945, 4.094], [8.802, 5.468, 4.805], [12.31, 9.007, 12.031], [5.949, 11.75, 1.157], [8.297, 3.342, 9.268], [4.147, 11.186, 7.182], [1.451, 6.071, 3.279], [2.716, 3.623, 13.392], [4.502, 4.52, 11.771], [1.338, 13.066, 7.176], [11.25, 7.378, 8.355], [5.471, 5.337, 2.709], [0.263, 10.857, 6.513], [8.0, 10.848, 13.383], [11.982, 2.402, 0.289], [8.535, 1.191, 1.764], [6.163, 5.291, 0.178], [1.867, 9.488, 5.243], [0.244, 3.972, 12.892], [13.16, 4.468, 10.501], [1.872, 11.339, 1.676], [3.045, 11.193, 3.87], [1.189, 2.845, 9.454]], "Si": [[0.423, 8.337, 3.732], [0.512, 7.872, 13.347], [1.54, 0.993, 10.938], [9.878, 3.235, 1.478], [4.124, 8.382, 0.061], [0.402, 9.438, 1.631]], "Te": [[2.587, 6.969, 12.044], [8.779, 4.797, 13.35], [4.445, 2.93, 7.172], [6.61, 1.821, 10.733], [12.764, 12.052, 4.365], [5.92, 0.911, 1.545], [9.087, 0.046, 4.068], [3.974, 8.773, 8.778], [13.359, 1.868, 7.287], [6.521, 12.542, 7.41], [10.752, 3.207, 10.501], [13.365, 1.698, 2.405], [12.923, 0.096, 12.087], [3.286, 3.708, 2.511], [5.734, 10.757, 3.753], [6.895, 11.062, 10.98], [7.979, 9.037, 7.215], [2.982, 0.024, 5.096], [8.959, 2.293, 6.995], [10.834, 4.181, 3.632], [8.209, 7.427, 3.119], [10.397, 12.495, 9.197], [9.514, 13.186, 13.259], [3.148, 1.023, 12.938], [0.293, 10.43, 10.421], [11.61, 8.07, 4.762], [10.355, 7.84, 10.794], [1.436, 5.642, 6.947], [7.017, 3.604, 4.152], [13.027, 5.898, 1.112], [7.43, 5.736, 9.005], [3.555, 7.77, 2.428], [2.949, 12.846, 9.38], [5.11, 6.469, 5.61], [3.713, 10.896, 13.216], [6.468, 7.819, 12.918], [11.574, 10.138, 0.872]]}}, "structure_relaxed_by_dft": {"cubic_cell_side_angstrom": 13.486, "positions_angstrom": {"Ga": [[9.208, 6.483, 7.16], [6.852, 8.474, 4.759], [5.173, 0.827, 8.336], [1.08, 0.27, 0.982], [1.686, 8.44, 9.649], [8.111, 13.159, 10.772], [3.188, 7.589, 6.494], [10.993, 1.392, 8.535]], "Ge": [[6.38, 13.354, 4.651], [0.152, 6.529, 9.008], [9.782, 11.098, 6.584], [11.705, 9.491, 7.172], [3.295, 4.22, 8.847], [10.638, 10.49, 4.011], [8.896, 5.523, 4.707], [12.027, 9.615, 11.805], [6.113, 11.757, 1.045], [8.376, 3.286, 9.178], [4.278, 10.979, 7.149], [1.078, 6.061, 2.904], [2.576, 3.872, 0.314], [4.111, 4.89, 12.113], [1.447, 12.816, 7.271], [11.356, 7.303, 8.36], [5.42, 5.114, 2.928], [0.29, 10.697, 6.519], [8.174, 10.668, 13.384], [12.057, 2.573, 0.473], [8.533, 1.088, 1.803], [5.963, 5.309, 0.392], [1.944, 9.337, 5.284], [0.172, 4.254, 12.986], [13.332, 4.492, 10.509], [1.802, 11.507, 1.723], [2.869, 11.201, 3.947], [1.349, 2.761, 9.616]], "Si": [[0.506, 8.332, 3.655], [0.146, 8.375, 13.199], [1.391, 0.792, 11.025], [9.778, 3.21, 1.485], [3.984, 8.522, 0.099], [0.267, 9.655, 1.7]], "Te": [[2.349, 7.279, 12.093], [8.522, 4.564, 13.226], [4.335, 2.761, 6.867], [6.446, 1.722, 10.496], [12.867, 12.034, 4.443], [5.917, 0.893, 1.538], [9.037, 13.14, 3.918], [4.195, 8.522, 8.734], [0.024, 1.626, 7.519], [6.645, 12.387, 7.288], [10.854, 3.341, 10.381], [13.436, 1.917, 2.619], [12.744, 0.395, 12.472], [3.38, 3.45, 2.851], [5.598, 10.82, 3.697], [6.842, 10.926, 11.039], [8.022, 8.994, 7.068], [2.983, 0.024, 5.188], [9.141, 2.269, 6.882], [10.903, 4.26, 3.529], [8.337, 7.439, 2.943], [10.29, 12.492, 9.399], [9.349, 13.159, 13.168], [3.08, 1.388, 12.912], [0.516, 10.633, 10.299], [11.738, 8.065, 4.856], [10.591, 7.564, 10.824], [1.596, 5.476, 7.006], [7.221, 3.559, 4.104], [12.66, 6.304, 0.853], [7.381, 5.651, 8.863], [3.336, 7.686, 2.361], [3.263, 12.558, 9.205], [5.303, 6.437, 5.458], [3.708, 11.089, 13.311], [6.325, 7.854, 13.071], [11.289, 10.209, 1.354]]}}, "run_times": ["a learned potential's quench at 0.5 K/ps in LAMMPS, 4 melts to a run, 4 runs (400 atoms): 7,460 to 10,237 s each on 4 vCPUs (AMD EPYC).", "a learned potential's quench of 6 small cells in LAMMPS (79 atoms): 319 s on 4 vCPUs (AMD EPYC).", "r²SCAN-D3 relaxation, 6 runs (79 to 81 atoms): 158 to 381 s each on 16 vCPUs (AMD EPYC).", "r²SCAN-D3 single point, 6 runs (79 to 81 atoms): 10 to 16 s each on 16 vCPUs (AMD EPYC, Intel Xeon).", "HSE06 single point, 6 runs (79 to 81 atoms): 21 to 51 s each on 16 vCPUs (AMD EPYC)."]}